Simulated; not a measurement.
{"material": "amorphous Si₆₆La₃₄ oxynitride with 6% N", "family": "silicate, aluminate and oxynitride glasses", "design": {"Al": 0, "Mg": 0, "Sr": 0, "La": 34, "Y": 0, "Sc": 0, "Ta": 0, "Ti": 0, "nitrogen": 6}, "nominal_atomic_percent": {"Si": 23.77, "La": 12.24, "O": 60.15, "N": 3.84}, "method": "One small cell of this glass, which a learned potential quenched from the melt. r²SCAN in the DFT code relaxed the atoms without spin, in a cell whose volume the potential had set, and HSE06 was run on the result. A gap lies between a cell's highest filled and lowest empty levels at Γ, so tail and defect states count. The formation energy is from the elements' crystals and O₂ and N₂ molecules, with no correction. The quench is many orders of magnitude faster than any real melt's, and the glass has no hydrogen or pores, so a deposited film may be denser or lighter. This composition may crystallise, unmix or lose nitrogen when it is really melted.", "check_against_measurements": "None of these values has been checked against measurements.", "atoms_in_the_cell": {"La": 11, "N": 3, "O": 50, "Si": 19}, "shows_crystalline_order": false, "formation_energy_ev_per_atom": -3.102, "r2scan_gap_ev": 3.918, "hse06_gap_ev": 5.263, "relaxation": {"converged": true, "steps": 7, "energy_change_ev": -0.143, "largest_force_left_ev_per_angstrom": 0.045}, "structure_from_the_learned_potential": {"cubic_cell_side_angstrom": 10.7, "positions_angstrom": {"La": [[10.41, 0.317, 2.848], [6.869, 8.742, 3.802], [1.611, 4.38, 9.477], [8.457, 6.073, 8.868], [2.766, 9.523, 0.908], [5.761, 3.434, 7.78], [1.387, 4.132, 2.916], [8.254, 3.185, 1.957], [5.41, 9.617, 8.623], [8.417, 9.461, 0.378], [4.418, 1.67, 3.588]], "N": [[7.456, 9.857, 6.297], [4.296, 8.14, 2.472], [4.53, 7.747, 10.369]], "O": [[0.484, 10.396, 5.211], [7.345, 6.608, 4.371], [6.345, 1.953, 1.776], [0.03, 2.726, 1.412], [5.52, 0.817, 7.264], [9.093, 1.926, 3.957], [4.274, 0.478, 1.475], [4.303, 5.834, 3.939], [1.391, 1.901, 4.005], [6.749, 8.024, 1.373], [1.775, 8.685, 6.808], [0.626, 0.242, 0.49], [3.676, 5.244, 9.133], [3.99, 2.953, 5.753], [8.849, 0.467, 8.302], [6.304, 4.303, 3.489], [9.695, 7.351, 10.584], [2.965, 10.607, 4.16], [1.641, 3.676, 7.026], [10.192, 6.58, 2.53], [10.538, 5.376, 7.662], [9.641, 2.408, 6.661], [6.35, 10.606, 10.579], [9.924, 8.989, 7.101], [8.968, 1.195, 0.639], [2.009, 6.758, 3.36], [0.842, 5.474, 0.693], [8.893, 5.059, 0.602], [8.451, 4.168, 4.835], [0.887, 8.888, 2.417], [2.154, 6.118, 6.601], [6.41, 4.902, 6.233], [7.877, 8.726, 8.732], [4.958, 2.09, 10.194], [5.875, 0.199, 4.551], [8.625, 9.671, 2.692], [10.436, 2.256, 9.338], [5.306, 5.756, 1.453], [4.056, 7.551, 7.796], [7.221, 2.034, 5.854], [8.017, 3.153, 8.595], [3.801, 3.768, 2.5], [2.158, 1.134, 6.478], [6.142, 6.016, 8.861], [3.45, 2.489, 8.265], [3.621, 7.903, 5.196], [3.415, 0.057, 9.547], [0.553, 4.808, 4.913], [0.085, 7.884, 4.809], [2.266, 2.417, 10.505]], "Si": [[8.523, 9.701, 7.561], [0.387, 8.957, 6.004], [2.909, 7.527, 6.608], [5.243, 7.424, 1.202], [10.072, 6.154, 0.92], [0.895, 5.057, 6.444], [7.082, 5.106, 4.809], [1.822, 0.655, 4.969], [4.924, 4.898, 2.775], [3.564, 7.266, 3.692], [2.815, 2.577, 6.756], [4.607, 6.561, 9.132], [6.526, 0.515, 6.007], [0.572, 7.572, 3.276], [3.422, 1.667, 9.704], [9.181, 2.09, 8.228], [8.676, 2.63, 5.345], [5.565, 1.081, 0.669], [10.514, 1.619, 0.197]]}}, "structure_relaxed_by_dft": {"cubic_cell_side_angstrom": 10.7, "positions_angstrom": {"La": [[10.369, 0.327, 2.88], [6.849, 8.742, 3.793], [1.649, 4.325, 9.505], [8.475, 6.116, 8.9], [2.752, 9.512, 0.903], [5.741, 3.391, 7.757], [1.425, 4.097, 2.955], [8.241, 3.218, 1.928], [5.405, 9.623, 8.572], [8.409, 9.452, 0.381], [4.462, 1.683, 3.585]], "N": [[7.421, 9.847, 6.339], [4.295, 8.11, 2.457], [4.509, 7.739, 10.374]], "O": [[0.532, 10.386, 5.173], [7.237, 6.583, 4.36], [6.363, 1.934, 1.718], [0.038, 2.759, 1.426], [5.497, 0.835, 7.221], [9.105, 2.006, 3.974], [4.282, 0.47, 1.462], [4.262, 5.798, 3.908], [1.478, 1.9, 3.993], [6.751, 8.032, 1.339], [1.786, 8.65, 6.791], [0.604, 0.251, 0.529], [3.707, 5.235, 9.128], [3.943, 2.955, 5.754], [8.85, 0.468, 8.318], [6.251, 4.235, 3.512], [9.75, 7.377, 10.582], [3.056, 10.616, 4.229], [1.601, 3.669, 7.038], [10.194, 6.615, 2.509], [10.522, 5.402, 7.654], [9.644, 2.435, 6.689], [6.344, 10.59, 10.532], [9.941, 9.021, 7.078], [8.965, 1.226, 0.677], [1.993, 6.763, 3.364], [0.895, 5.505, 0.677], [8.948, 5.079, 0.576], [8.404, 4.219, 4.921], [0.891, 8.919, 2.43], [2.146, 6.093, 6.578], [6.27, 4.893, 6.225], [7.93, 8.707, 8.727], [4.956, 2.069, 10.159], [5.957, 0.242, 4.523], [8.607, 9.662, 2.694], [10.419, 2.274, 9.369], [5.36, 5.75, 1.471], [4.059, 7.532, 7.778], [7.243, 2.054, 5.901], [7.987, 3.126, 8.63], [3.795, 3.751, 2.451], [2.125, 1.129, 6.502], [6.167, 6.088, 8.872], [3.402, 2.491, 8.275], [3.642, 7.876, 5.186], [3.41, 0.035, 9.529], [0.517, 4.791, 4.92], [0.08, 7.892, 4.803], [2.286, 2.372, 10.552]], "Si": [[8.534, 9.708, 7.564], [0.413, 8.961, 5.985], [2.923, 7.488, 6.589], [5.251, 7.411, 1.193], [10.127, 6.17, 0.905], [0.868, 5.046, 6.448], [7.001, 5.088, 4.826], [1.874, 0.654, 4.977], [4.91, 4.874, 2.756], [3.56, 7.243, 3.681], [2.778, 2.576, 6.761], [4.615, 6.561, 9.133], [6.545, 0.533, 6.002], [0.573, 7.589, 3.269], [3.419, 1.643, 9.697], [9.171, 2.096, 8.25], [8.681, 2.674, 5.376], [5.563, 1.061, 0.629], [10.51, 1.638, 0.225]]}}, "run_times": ["a learned potential's quench at 7 K/ps in LAMMPS, 4 melts to a run, 4 runs (397 to 400 atoms): 3,238 to 4,984 s each on 4 vCPUs (AMD EPYC).", "a learned potential's quench of 6 small cells in LAMMPS (78 atoms): 182 s on 4 vCPUs (AMD EPYC).", "r²SCAN relaxation, 6 runs (78 to 83 atoms): 31 to 148 s each on 16 vCPUs (AMD EPYC, Intel Xeon).", "r²SCAN single point, 6 runs (78 to 83 atoms): 9 to 14 s each on 16 vCPUs (AMD EPYC, Intel Xeon).", "HSE06 single point, 6 runs (78 to 83 atoms): 15 to 27 s each on 16 vCPUs (AMD EPYC, Intel Xeon)."]}